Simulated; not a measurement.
{"series": "Adsorption of BF3 on monoclinic HfO₂(001)", "what_changes": "how the surface is ended", "about": "These values are gathered from the members' own records, and the series may have further members that aren't given here. A pair of members is compared in the methods that have both. The methods disagree on it if two put it in opposite orders, each by more than any stated margin, and it's otherwise too close to tell if one is within that margin. Signs are counted likewise. A percentage is null where the mean size is within the margin. Agreement between methods doesn't show that they're right.", "quantities": [{"quantity": "adsorption energy, in eV", "methods_and_checks": ["Plane-wave PAW DFT, with one adsorbate in a periodic slab's cell. A learned potential proposed the poses, r²SCAN+rVV10 relaxed the best, and the other functionals took its lowest structure, which they relaxed again on metals and left as it was elsewhere, so another form may be lower in them. Each value is for the lowest structure found in which the adsorbate stays whole, counted from the clean slab and the free adsorbate, and is negative for binding. A member that reacted in every start, or in effect in its lowest structure, is missing. Reactions weren't searched for and no barrier was calculated, so a member with no remark on a lower product may be only metastable too. Members can also differ in their cell, as each one's coverage shows, and unlike surfaces in their slab's thickness and in how fully they're ended."], "members": [{"member": "bare monoclinic HfO₂(001)", "note": "0.9 per nm²; F bonded to the surface's Hf at 2.08 Å, with 1 B–F bond much stretched, with 1 Hf–O bond of the slab opened; counted from a metastable form of the clean slab; the search also met a lower product of a reaction, at -4.38 eV in r²SCAN+rVV10; its class is unchecked against measurements; its own record has a doubt", "r²SCAN+rVV10": -3.11, "rev-vdW-DF2": -2.61, "RPBE-D3": -2.16, "HSE06-D3": -3.01, "ωB97M-V": -3.09}, {"member": "fluorinated monoclinic HfO₂(001), with 7.6 bridging F per nm²", "note": "0.9 per nm²; F bonded to the surface's Hf at 2.22 Å; counted from a metastable form of the clean slab; its class is unchecked against measurements", "r²SCAN+rVV10": -1.56, "rev-vdW-DF2": -1.16, "RPBE-D3": -0.69, "HSE06-D3": -1.32, "ωB97M-V": -1.57}, {"member": "aminated monoclinic HfO₂(001), with 3.8 bridging NH₂ and 3.8 bridging OH per nm²", "note": "0.9 per nm²; B bonded to the surface's O at 1.46 Å, hydrogen-bonded; counted from a metastable form of the clean slab; its class is unchecked against measurements", "r²SCAN+rVV10": -1.71, "rev-vdW-DF2": -1.38, "RPBE-D3": -1.14, "HSE06-D3": -1.6, "ωB97M-V": -1.71}, {"member": "hydroxylated monoclinic HfO₂(001), with 7.6 bridging OH per nm²", "note": "0.9 per nm²; F bonded to the surface's Hf at 2.23 Å, hydrogen-bonded; its class is unchecked against measurements", "r²SCAN+rVV10": -1.92, "rev-vdW-DF2": -1.59, "RPBE-D3": -1.23, "HSE06-D3": -1.81, "ωB97M-V": -1.91}], "agreement": {"margin": 0.05, "all methods": {"on_each_member's_sign": {"agree": 4, "disagree": 0}, "on_each_pair's_order": {"agree": 6, "disagree": 0}}, "rev-vdW-DF2 against r²SCAN+rVV10": {"on_each_member's_sign": {"agree": 4, "disagree": 0}, "on_each_pair's_order": {"agree": 6, "disagree": 0}, "mean_difference": 0.39, "mean_absolute_difference_as_percent_of_the_mean_size": 18.8, "mean_absolute_difference_in_changes_between_members_as_percent_of_their_mean_size": 11.9}, "RPBE-D3 against r²SCAN+rVV10": {"on_each_member's_sign": {"agree": 4, "disagree": 0}, "on_each_pair's_order": {"agree": 6, "disagree": 0}, "mean_difference": 0.77, "mean_absolute_difference_as_percent_of_the_mean_size": 37.1, "mean_absolute_difference_in_changes_between_members_as_percent_of_their_mean_size": 27.2}, "HSE06-D3 against r²SCAN+rVV10": {"on_each_member's_sign": {"agree": 4, "disagree": 0}, "on_each_pair's_order": {"agree": 6, "disagree": 0}, "mean_difference": 0.14, "mean_absolute_difference_as_percent_of_the_mean_size": 6.7, "mean_absolute_difference_in_changes_between_members_as_percent_of_their_mean_size": 8.6}, "ωB97M-V against r²SCAN+rVV10": {"on_each_member's_sign": {"agree": 4, "disagree": 0}, "on_each_pair's_order": {"agree": 6, "disagree": 0}, "mean_difference": 0.005, "mean_absolute_difference_as_percent_of_the_mean_size": 0.5, "mean_absolute_difference_in_changes_between_members_as_percent_of_their_mean_size": 2.1}}}]}